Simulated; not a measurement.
{"material": "P-3m1 Cs₂PtC₂(11-20) on P4₂/mnm MgF₂(101)", "family": "junctions of semiconductors and insulators", "design": {"substrate": "MgF2", "film": "Cs2PtC2", "fit": 1}, "method": "One abrupt interface between two stoichiometric slabs in vacuum, at 0 K, with the film strained to the substrate. Indices are on the axes of each space group's standard setting. Each crystal was relaxed beforehand in r²SCAN+rVV10 in VASP. The learned potential PET-MAD ranked its faces and endings, and with D3 chose the arrangement, and but for magnetic metals and some other magnets set the film's thinning and inner displacements and each slab's far face, which DFT holds as they are. r²SCAN+rVV10 in our DFT code (PAW, 480 eV, dipole correction) relaxed up to 6 Å on each side of the interface, and the same atoms of each slab alone, for up to three pairs of endings. The values are those of the pair with the highest work of separation less the cost of its two cuts, which is the potential's less what the bare slabs gain in DFT. Band edges are those of the unstrained bulk crystals in HSE06, plus any spin–orbit shift from r²SCAN in VASP, lined up by the atoms' potentials in each slab's middle, and followed to the interface along any field there.", "check_against_measurements": {"summary": "The valence offsets were compared with published measurements on 103 pairs, whatever face was measured, and the conduction offsets on 40, many of them derived from measured gaps. They were 0.91 and 0.93 eV off (root mean square). Half of the valence offsets were within 0.38 eV, but 19 missed by over 1 eV, and the worst by 3.9 eV. Sorted afterwards, those with a face that is said to be made neutral by a partly filled plane, or with a warning of a field, did no better than predicting no change, and those with a gap of over 6 eV were about 1.2 eV off. The work and the dipole are unchecked. About a fifth of the library was added after this comparison: most of its magnets, ordered alloys and semimetals, every crystal of over 24 atoms, and those with Pr, Nd or a noble gas.", "properties": {"valence offset": {"bar": "missed, with a mean error in a change of 0.92 eV, against a bar of 0.35 and 1.76 for predicting no change", "least_change_taken_as_resolved": "0.95 eV"}, "conduction offset": {"bar": "missed, with a mean error in a change of 0.70 eV, against a bar of 0.35 and 1.42 for predicting no change", "least_change_taken_as_resolved": "0.95 eV"}}}, "warnings": ["Nothing tests how far the two crystals would react in time, or whether this interface could be grown. Other faces, endings or oxygen contents can give very different values."], "substrate": {"formula": "MgF2", "space_group": "P4_2/mnm", "lattice_lengths_A": [4.586, 4.586, 3.027], "face": "(101)", "cells_in_the_ending": 1, "outer_planes_before_relaxing": "F₂, Mg₂ at 0.8 Å, F₂ at 1.5 Å, F₂ at 2.5 Å", "on_the_relaxed_bare_face": "each element's outermost atom lies at a depth of 0.0 Å for F and 0.8 Å for Mg", "hse06_gap_eV": 9.63, "r2scan_rvv10_gap_without_spin_orbit_coupling_eV": 8.14, "spin_orbit_coupling_included": false, "bare_ionisation_energy_eV": 10.64, "bare_electron_affinity_eV": 1.01}, "film": {"formula": "Cs2PtC2", "space_group": "P-3m1", "lattice_lengths_A": [5.638, 5.638, 5.199], "face": "(11-20)", "cells_in_the_ending": 1, "outer_planes_before_relaxing": "Cs₂PtC₂, Cs₂PtC₂ at 2.8 Å", "on_the_relaxed_bare_face": "each element's outermost atom lies at a depth of 0.0 Å for Cs, 0.3 Å for C and 0.3 Å for Pt", "note": "The lattice lengths are the unstrained crystal's, and the bare levels the strained film's.", "hse06_gap_eV": 1.51, "r2scan_rvv10_gap_without_spin_orbit_coupling_eV": 1.31, "spin_orbit_coupling_included": true, "bare_ionisation_energy_eV": 2.8, "bare_electron_affinity_eV": 1.28}, "fit": "2 cells of Cs₂PtC₂(11-20) on 4 of MgF₂(101), with [1-101] along [1-2-1], in 100.8 Å² and 272 atoms; the film is strained by +3.2% and −3.8% in the plane and +1.1% along its normal", "values": {"valence_offset_eV": 6.48, "conduction_offset_eV": -1.64, "work_of_separation_J_per_m2": 0.36, "shortest_distance_across_A": 2.78, "interface_dipole_eV": -1.36, "alignment": "straddling (type I), with the lower conduction edge in Cs₂PtC₂ and the higher valence edge in Cs₂PtC₂"}, "standard_errors": {}, "definitions": {"valence_offset_eV": "The film's valence edge less the substrate's.", "conduction_offset_eV": "The film's conduction edge less the substrate's.", "work_of_separation_J_per_m2": "The energy to part the interface into two relaxed slabs, with the film still strained.", "shortest_distance_across_A": "The shortest distance between an atom of the substrate and one of the film.", "interface_dipole_eV": "How far joining raises the film's levels against the substrate's, from where a common vacuum level puts them."}, "search": ["the learned potential PET-MAD, with D3's dispersion, relaxed 32 placings, and has a work of separation of 0.48 J/m² for this one", "MgF₂ ends, before relaxing and in one cell of its face, in F₂, Mg₂ at 0.8 Å, F₂ at 1.5 Å, F₂ at 2.5 Å", "Cs₂PtC₂ ends, before relaxing and in one cell of its face, in Cs₂PtC₂, Cs₂PtC₂ at 2.8 Å"], "other_endings": [], "bonding": "shortest distance across 2.78 Å (C–F, the film's atom first); contacts within 1.17 times their covalent radii and 0.7 Å of both atoms' shortest: Pt–Mg 2.0 per nm² at 2.97–3.10 Å, Cs–F 9.9 per nm² at 3.02–3.48 Å, Cs–Mg 6.0 per nm² at 3.38–3.71 Å", "structure": {"cell_A": [[9.173, 5.495, 0.0], [-9.173, 5.495, 0.0], [0.0, 0.0, 56.0]], "symbols": "F F Mg Mg F F F F Mg Mg F F F F Mg Mg F F F F Mg Mg F F F F Mg Mg F F F F Mg Mg F F F F Mg Mg F F F F Mg Mg F F F F Mg Mg F F F F Mg Mg F F F F Mg Mg F F F F Mg Mg F F F F Mg Mg F F F F Mg Mg F F F F Mg Mg F F F F Mg Mg F F F F Mg Mg F F F F Mg Mg F F F F Mg Mg F F F F Mg Mg F F F F Mg Mg F F F F Mg Mg F F F F Mg Mg F F F F Mg Mg F F F F Mg Mg F F F F Mg Mg F F F F Mg Mg F F F F Mg Mg F F F F Mg Mg F F F F Mg Mg F F F F Mg Mg F F F F Mg Mg F F Cs Cs Pt C C Cs Cs Pt C C Cs Cs Pt C C Cs Cs Pt C C Cs Cs Pt C C Cs Cs Pt C C Cs Cs Pt C C Cs Cs Pt C C Cs Cs Pt C C Cs Cs Pt C C Cs Cs Pt C C Cs Cs Pt C C Cs Cs Pt C C Cs Cs Pt C C Cs Cs Pt C C Cs Cs Pt C C", "substrate_atoms": 192, "positions_from_the_learned_potential_A": [[5.97, 5.0, 7.18], [-3.68, 7.75, 7.18], [-4.46, 6.22, 7.97], [-2.42, 8.97, 7.97], [-1.4, 7.33, 8.63], [-0.9, 10.08, 8.64], [-3.2, 8.84, 9.76], [-3.68, 6.09, 9.76], [4.57, 4.5, 10.47], [-2.27, 7.24, 10.47], [-1.4, 5.65, 11.23], [-0.9, 8.4, 11.23], [-3.2, 7.18, 12.24], [5.49, 4.43, 12.24], [4.59, 2.84, 13.01], [-2.29, 5.59, 13.01], [-1.39, 9.49, 13.77], [-0.9, 6.75, 13.77], [-3.2, 5.51, 14.77], [-3.68, 8.26, 14.77], [-4.59, 6.67, 15.53], [-2.29, 9.42, 15.53], [-1.39, 7.83, 16.3], [8.27, 5.08, 16.3], [5.97, 3.84, 17.3], [-3.68, 6.59, 17.3], [4.59, 5.0, 18.06], [-2.29, 7.75, 18.06], [-1.39, 6.16, 18.83], [-0.9, 8.91, 18.83], [-3.2, 7.67, 19.82], [5.49, 4.92, 19.82], [4.59, 3.33, 20.59], [-2.29, 6.08, 20.59], [-1.38, 10.0, 21.38], [-0.9, 7.24, 21.35], [-3.18, 5.99, 22.39], [-3.66, 8.78, 22.39], [-4.53, 7.16, 23.12], [6.9, 4.45, 23.14], [-1.33, 8.35, 23.82], [-0.92, 5.6, 23.8], [5.95, 4.3, 25.01], [-3.58, 7.05, 24.96], [-4.68, 5.36, 25.6], [-2.09, 8.18, 25.54], [-1.27, 6.69, 26.49], [-1.0, 9.39, 26.57], [1.38, 5.0, 7.18], [0.91, 2.26, 7.18], [0.13, 0.72, 7.97], [2.16, 3.47, 7.97], [-5.99, 7.33, 8.63], [3.69, 4.58, 8.64], [1.39, 3.35, 9.76], [0.9, 0.6, 9.76], [-0.02, 4.5, 10.47], [2.31, 1.75, 10.47], [-5.98, 5.65, 11.23], [3.69, 2.9, 11.23], [1.39, 1.68, 12.24], [0.9, 4.43, 12.24], [-0.0, 2.84, 13.01], [-6.88, 5.59, 13.01], [3.2, 4.0, 13.77], [-5.49, 6.75, 13.77], [-7.78, 5.51, 14.77], [0.9, 2.76, 14.77], [-0.0, 1.17, 15.53], [2.29, 3.92, 15.53], [3.2, 2.33, 16.3], [3.68, 5.08, 16.3], [1.39, 3.84, 17.3], [0.9, 1.1, 17.3], [0.0, 5.0, 18.06], [2.29, 2.25, 18.06], [-5.97, 6.16, 18.83], [3.68, 3.41, 18.83], [1.39, 2.18, 19.82], [0.9, 4.92, 19.82], [0.0, 3.33, 20.59], [-6.88, 6.08, 20.59], [3.18, 4.47, 21.36], [-5.48, 7.24, 21.39], [-7.79, 6.05, 22.39], [0.86, 3.26, 22.43], [-0.04, 1.66, 23.2], [2.27, 4.38, 23.1], [3.28, 2.86, 23.89], [-5.51, 5.6, 23.86], [1.49, 4.34, 25.01], [0.94, 1.58, 25.05], [9.11, 5.5, 25.85], [2.49, 2.63, 25.64], [-5.69, 6.74, 26.43], [3.67, 3.93, 26.59], [-7.79, 5.0, 7.18], [0.91, 7.75, 7.18], [0.13, 6.22, 7.97], [2.16, 8.97, 7.97], [3.19, 7.33, 8.63], [-5.48, 4.58, 8.64], [1.39, 8.84, 9.76], [0.9, 6.09, 9.76], [-0.02, 9.99, 10.47], [2.31, 7.24, 10.47], [3.19, 5.65, 11.23], [3.69, 8.4, 11.23], [1.39, 7.18, 12.24], [0.9, 9.92, 12.24], [0.0, 8.34, 13.01], [2.29, 5.59, 13.01], [-5.97, 4.0, 13.77], [3.68, 6.75, 13.77], [1.39, 5.51, 14.77], [0.9, 8.26, 14.77], [0.0, 6.67, 15.53], [2.29, 9.42, 15.53], [3.2, 7.83, 16.3], [-5.49, 5.08, 16.3], [1.39, 9.34, 17.3], [0.9, 6.59, 17.3], [0.0, 10.5, 18.06], [2.29, 7.75, 18.06], [3.2, 6.16, 18.83], [-5.49, 3.41, 18.83], [1.39, 7.67, 19.82], [0.9, 10.42, 19.82], [0.0, 8.83, 20.59], [2.29, 6.08, 20.59], [-5.99, 4.5, 21.38], [3.71, 7.21, 21.35], [1.4, 6.0, 22.37], [0.89, 8.78, 22.36], [0.03, 7.17, 23.06], [-6.94, 4.46, 23.13], [3.14, 8.3, 23.71], [3.64, 5.59, 23.81], [1.35, 9.77, 25.02], [0.87, 7.06, 24.94], [-0.13, 5.41, 25.51], [2.44, 8.1, 25.47], [3.05, 6.56, 26.47], [-5.49, 3.79, 26.17], [-3.21, 5.0, 7.18], [-3.68, 2.26, 7.18], [4.72, 6.22, 7.97], [-2.42, 3.47, 7.97], [-1.4, 1.84, 8.63], [-0.9, 4.58, 8.64], [-3.2, 3.35, 9.76], [5.49, 6.09, 9.76], [-4.61, 4.5, 10.47], [-2.27, 1.75, 10.47], [7.78, 5.65, 11.23], [-0.9, 2.9, 11.23], [5.97, 7.18, 12.24], [-3.68, 4.43, 12.24], [-4.59, 2.84, 13.01], [6.88, 5.59, 13.01], [-1.39, 4.0, 13.77], [-0.9, 1.25, 13.77], [5.97, 5.51, 14.77], [-3.68, 2.76, 14.77], [4.59, 6.67, 15.53], [-2.29, 3.92, 15.53], [-1.39, 2.33, 16.3], [-0.9, 5.08, 16.3], [-3.2, 3.84, 17.3], [5.49, 6.59, 17.3], [-4.59, 5.0, 18.06], [-2.29, 2.25, 18.06], [7.78, 6.16, 18.83], [-0.9, 3.41, 18.83], [-3.2, 2.18, 19.82], [-3.68, 4.92, 19.82], [-4.59, 3.33, 20.59], [6.88, 6.08, 20.59], [-1.39, 4.48, 21.37], [-0.92, 1.75, 21.41], [6.01, 6.03, 22.41], [-3.69, 3.27, 22.38], [4.62, 7.18, 23.11], [-2.29, 4.37, 23.13], [-1.42, 2.81, 23.99], [8.32, 5.52, 23.96], [-3.11, 4.39, 25.01], [5.33, 7.1, 25.02], [4.37, 5.42, 25.55], [-2.26, 2.78, 25.92], [-1.6, 1.05, 26.3], [-0.75, 3.93, 26.45], [-5.76, 6.86, 48.82], [8.18, 5.4, 48.81], [-1.07, 7.48, 48.47], [5.28, 3.71, 48.47], [-2.82, 8.51, 48.47], [5.53, 5.39, 45.76], [-3.12, 6.88, 45.76], [-7.92, 6.1, 46.03], [-1.57, 2.32, 46.02], [-0.5, 1.64, 46.02], [-5.95, 6.74, 43.0], [8.38, 5.52, 43.0], [-1.07, 7.5, 43.0], [5.28, 3.73, 43.0], [-2.84, 8.52, 43.0], [5.52, 5.36, 40.15], [-3.09, 6.89, 40.15], [-7.95, 6.12, 40.15], [-1.59, 2.36, 40.15], [-0.54, 1.65, 40.15], [-5.95, 6.74, 37.3], [8.38, 5.52, 37.3], [-1.07, 7.5, 37.3], [5.28, 3.73, 37.3], [-2.84, 8.52, 37.3], [5.52, 5.36, 34.45], [-3.09, 6.89, 34.45], [-7.95, 6.12, 34.45], [-1.59, 2.36, 34.45], [-0.54, 1.65, 34.45], [-6.04, 6.78, 31.61], [8.39, 5.56, 31.61], [-1.01, 7.49, 31.57], [5.33, 3.7, 31.55], [-2.75, 8.52, 31.56], [5.83, 5.47, 28.59], [-3.46, 7.01, 28.67], [-8.01, 6.16, 28.79], [-1.59, 2.47, 28.88], [-0.53, 1.77, 28.88], [-1.18, 4.12, 48.82], [3.6, 8.14, 48.81], [3.52, 4.74, 48.47], [0.7, 6.46, 48.47], [1.76, 5.76, 48.47], [0.94, 8.13, 45.76], [1.47, 4.13, 45.76], [-3.33, 3.35, 46.03], [-6.16, 5.07, 46.02], [-5.08, 4.38, 46.02], [-1.36, 3.99, 43.0], [3.79, 8.27, 43.0], [3.51, 4.75, 43.0], [0.7, 6.48, 43.0], [1.75, 5.77, 43.0], [0.93, 8.11, 40.15], [1.5, 4.14, 40.15], [-3.37, 3.38, 40.15], [-6.18, 5.1, 40.15], [-5.13, 4.4, 40.15], [-1.36, 3.99, 37.3], [3.79, 8.27, 37.3], [3.51, 4.75, 37.3], [0.7, 6.48, 37.3], [1.75, 5.77, 37.3], [0.93, 8.11, 34.45], [1.5, 4.14, 34.45], [-3.37, 3.38, 34.45], [-6.18, 5.1, 34.45], [-5.13, 4.4, 34.45], [-1.43, 4.07, 31.61], [3.77, 8.28, 31.54], [3.58, 4.73, 31.55], [0.75, 6.44, 31.58], [1.82, 5.76, 31.58], [0.83, 8.22, 28.62], [1.38, 4.25, 28.69], [-3.36, 3.48, 28.8], [-6.26, 5.1, 28.85], [-5.15, 4.46, 28.85]], "relaxed_positions_A": [[5.97, 5.0, 7.18], [-3.68, 7.75, 7.18], [-4.46, 6.22, 7.97], [-2.42, 8.97, 7.97], [-1.4, 7.33, 8.63], [-0.9, 10.08, 8.64], [-3.2, 8.84, 9.76], [-3.68, 6.09, 9.76], [4.57, 4.5, 10.47], [-2.27, 7.24, 10.47], [-1.4, 5.65, 11.23], [-0.9, 8.4, 11.23], [-3.2, 7.18, 12.24], [5.49, 4.43, 12.24], [4.59, 2.84, 13.01], [-2.29, 5.59, 13.01], [-1.39, 9.49, 13.77], [-0.9, 6.75, 13.77], [-3.2, 5.51, 14.77], [-3.68, 8.26, 14.77], [-4.59, 6.67, 15.53], [-2.29, 9.42, 15.53], [-1.39, 7.83, 16.3], [8.27, 5.08, 16.3], [5.97, 3.84, 17.3], [-3.68, 6.59, 17.3], [4.59, 5.0, 18.06], [-2.29, 7.75, 18.06], [-1.39, 6.16, 18.83], [-0.9, 8.91, 18.83], [-3.2, 7.67, 19.82], [5.49, 4.92, 19.82], [4.59, 3.33, 20.59], [-2.29, 6.08, 20.59], [-1.4, 9.99, 21.36], [-0.89, 7.23, 21.32], [-3.17, 5.99, 22.37], [-3.66, 8.77, 22.37], [-4.52, 7.15, 23.14], [6.9, 4.46, 23.15], [-1.35, 8.33, 23.81], [-0.9, 5.59, 23.78], [5.94, 4.29, 24.97], [-3.56, 7.05, 24.94], [-4.66, 5.36, 25.65], [-2.1, 8.19, 25.54], [-1.24, 6.7, 26.46], [-1.02, 9.39, 26.57], [1.38, 5.0, 7.18], [0.91, 2.26, 7.18], [0.13, 0.72, 7.97], [2.16, 3.47, 7.97], [-5.99, 7.33, 8.63], [3.69, 4.58, 8.64], [1.39, 3.35, 9.76], [0.9, 0.6, 9.76], [-0.02, 4.5, 10.47], [2.31, 1.75, 10.47], [-5.98, 5.65, 11.23], [3.69, 2.9, 11.23], [1.39, 1.68, 12.24], [0.9, 4.43, 12.24], [0.0, 2.84, 13.01], [-6.88, 5.59, 13.01], [3.2, 4.0, 13.77], [-5.49, 6.75, 13.77], [-7.78, 5.51, 14.77], [0.9, 2.76, 14.77], [0.0, 1.17, 15.53], [2.29, 3.92, 15.53], [3.2, 2.33, 16.3], [3.68, 5.08, 16.3], [1.39, 3.84, 17.3], [0.9, 1.1, 17.3], [0.0, 5.0, 18.06], [2.29, 2.25, 18.06], [-5.97, 6.16, 18.83], [3.68, 3.41, 18.83], [1.39, 2.18, 19.82], [0.9, 4.92, 19.82], [0.0, 3.33, 20.59], [-6.88, 6.08, 20.59], [3.17, 4.46, 21.33], [-5.47, 7.23, 21.37], [-7.79, 6.06, 22.38], [0.86, 3.25, 22.4], [-0.04, 1.66, 23.22], [2.27, 4.38, 23.1], [3.26, 2.84, 23.87], [-5.48, 5.58, 23.87], [1.49, 4.34, 24.96], [0.94, 1.58, 25.03], [9.11, 5.52, 25.91], [2.47, 2.65, 25.64], [-5.67, 6.77, 26.39], [3.67, 3.95, 26.54], [-7.79, 5.0, 7.18], [0.91, 7.75, 7.18], [0.13, 6.22, 7.97], [2.16, 8.97, 7.97], [3.19, 7.33, 8.63], [-5.48, 4.58, 8.64], [1.39, 8.84, 9.76], [0.9, 6.09, 9.76], [-0.02, 9.99, 10.47], [2.31, 7.24, 10.47], [3.19, 5.65, 11.23], [3.69, 8.4, 11.23], [1.39, 7.18, 12.24], [0.9, 9.92, 12.24], [0.0, 8.34, 13.01], [2.29, 5.59, 13.01], [-5.97, 4.0, 13.77], [3.68, 6.75, 13.77], [1.39, 5.51, 14.77], [0.9, 8.26, 14.77], [0.0, 6.67, 15.53], [2.29, 9.42, 15.53], [3.2, 7.83, 16.3], [-5.49, 5.08, 16.3], [1.39, 9.34, 17.3], [0.9, 6.59, 17.3], [0.0, 10.5, 18.06], [2.29, 7.75, 18.06], [3.2, 6.16, 18.83], [-5.49, 3.41, 18.83], [1.39, 7.67, 19.82], [0.9, 10.42, 19.82], [0.0, 8.83, 20.59], [2.29, 6.08, 20.59], [-6.0, 4.49, 21.37], [3.73, 7.2, 21.32], [1.4, 6.0, 22.35], [0.88, 8.79, 22.35], [0.03, 7.17, 23.06], [-6.95, 4.47, 23.16], [3.1, 8.27, 23.68], [3.65, 5.57, 23.78], [1.35, 9.77, 25.02], [0.87, 7.06, 24.9], [-0.11, 5.43, 25.5], [2.43, 8.1, 25.47], [3.02, 6.55, 26.45], [-5.46, 3.75, 26.1], [-3.21, 5.0, 7.18], [-3.68, 2.26, 7.18], [4.72, 6.22, 7.97], [-2.42, 3.47, 7.97], [-1.4, 1.84, 8.63], [-0.9, 4.58, 8.64], [-3.2, 3.35, 9.76], [5.49, 6.09, 9.76], [-4.61, 4.5, 10.47], [-2.27, 1.75, 10.47], [7.78, 5.65, 11.23], [-0.9, 2.9, 11.23], [5.97, 7.18, 12.24], [-3.68, 4.43, 12.24], [-4.59, 2.84, 13.01], [6.88, 5.59, 13.01], [-1.39, 4.0, 13.77], [-0.9, 1.25, 13.77], [5.97, 5.51, 14.77], [-3.68, 2.76, 14.77], [4.59, 6.67, 15.53], [-2.29, 3.92, 15.53], [-1.39, 2.33, 16.3], [-0.9, 5.08, 16.3], [-3.2, 3.84, 17.3], [5.49, 6.59, 17.3], [-4.59, 5.0, 18.06], [-2.29, 2.25, 18.06], [7.78, 6.16, 18.83], [-0.9, 3.41, 18.83], [-3.2, 2.18, 19.82], [-3.68, 4.92, 19.82], [-4.59, 3.33, 20.59], [6.88, 6.08, 20.59], [-1.4, 4.47, 21.36], [-0.91, 1.74, 21.39], [6.01, 6.03, 22.39], [-3.7, 3.28, 22.37], [4.62, 7.18, 23.12], [-2.3, 4.36, 23.16], [-1.42, 2.81, 23.98], [8.35, 5.5, 23.93], [-3.08, 4.39, 25.03], [5.29, 7.12, 25.0], [4.38, 5.44, 25.54], [-2.26, 2.8, 26.03], [-1.67, 1.01, 26.21], [-0.71, 3.93, 26.41], [-5.78, 6.9, 48.75], [8.17, 5.43, 48.74], [-1.08, 7.52, 48.4], [5.27, 3.75, 48.4], [-2.84, 8.55, 48.4], [5.51, 5.42, 45.69], [-3.13, 6.91, 45.69], [-7.93, 6.14, 45.96], [-1.59, 2.35, 45.95], [-0.51, 1.67, 45.95], [-5.96, 6.77, 42.93], [8.36, 5.55, 42.93], [-1.09, 7.53, 42.93], [5.27, 3.76, 42.93], [-2.85, 8.55, 42.93], [5.51, 5.4, 40.08], [-3.1, 6.93, 40.08], [-7.97, 6.16, 40.08], [-1.61, 2.39, 40.08], [-0.56, 1.68, 40.08], [-5.96, 6.77, 37.23], [8.36, 5.55, 37.23], [-1.09, 7.53, 37.23], [5.27, 3.76, 37.23], [-2.85, 8.55, 37.23], [5.51, 5.4, 34.38], [-3.1, 6.93, 34.38], [-7.97, 6.16, 34.38], [-1.61, 2.39, 34.38], [-0.56, 1.68, 34.38], [-6.04, 6.8, 31.56], [8.39, 5.56, 31.57], [-1.03, 7.52, 31.48], [5.3, 3.73, 31.48], [-2.78, 8.55, 31.48], [5.81, 5.45, 28.6], [-3.41, 7.01, 28.67], [-8.02, 6.16, 28.69], [-1.62, 2.46, 28.76], [-0.56, 1.75, 28.76], [-1.19, 4.15, 48.75], [3.58, 8.18, 48.74], [3.51, 4.77, 48.4], [0.69, 6.5, 48.4], [1.75, 5.8, 48.4], [0.93, 8.17, 45.69], [1.46, 4.16, 45.69], [-3.35, 3.39, 45.96], [-6.17, 5.1, 45.95], [-5.1, 4.42, 45.95], [-1.37, 4.03, 42.93], [3.78, 8.3, 42.93], [3.5, 4.78, 42.93], [0.69, 6.51, 42.93], [1.74, 5.8, 42.93], [0.92, 8.15, 40.08], [1.48, 4.18, 40.08], [-3.38, 3.41, 40.08], [-6.19, 5.14, 40.08], [-5.14, 4.43, 40.08], [-1.37, 4.03, 37.23], [3.78, 8.3, 37.23], [3.5, 4.78, 37.23], [0.69, 6.51, 37.23], [1.74, 5.8, 37.23], [0.92, 8.15, 34.38], [1.48, 4.18, 34.38], [-3.38, 3.41, 34.38], [-6.19, 5.14, 34.38], [-5.14, 4.43, 34.38], [-1.43, 4.07, 31.56], [3.79, 8.29, 31.52], [3.55, 4.76, 31.48], [0.72, 6.47, 31.49], [1.8, 5.8, 31.5], [0.86, 8.21, 28.62], [1.38, 4.24, 28.69], [-3.38, 3.47, 28.7], [-6.26, 5.12, 28.77], [-5.16, 4.47, 28.77]], "largest_force_eV_per_A": 0.066}, "run_times": ["structure search with the learned potential PET-MAD and D3 (272 atoms): 820 s on 16 vCPUs (AMD EPYC).", "r²SCAN+rVV10 potentials and edges of a bulk crystal in our DFT code, 2 runs (5 to 6 atoms): 3 to 6 s each on 16 vCPUs (AMD EPYC).", "HSE06 band edges of a bulk crystal in our DFT code, 2 runs (5 to 6 atoms): 5 to 8 s each on 16 vCPUs (AMD EPYC, Intel Xeon).", "r²SCAN+rVV10 relaxation of a slab in our DFT code, 3 runs (80 to 272 atoms): 116 to 1,547 s each on 16 vCPUs (Intel Xeon).", "r²SCAN+rVV10 single point of a slab in our DFT code, 3 runs (80 to 272 atoms): 23 to 237 s each on 16 vCPUs (AMD EPYC)."]}